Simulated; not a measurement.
{"series": "Pairs of an interstitial F with a defect on a site of C in 4H-SiC, at the charge +2", "what_changes": "the partner", "about": "These values are gathered from the members' own records, and the series may have further members that aren't given here. A pair of members is compared in the methods that have both. The methods disagree on it if two put it in opposite orders, each by more than any stated margin, and it's otherwise too close to tell if one is within that margin. Signs are counted likewise. A percentage is null where the mean size is within the margin. Agreement between methods doesn't show that they're right.", "quantities": [{"quantity": "the relaxation volume with the Fermi level tied to the conduction band's edge, in Å³", "methods_and_checks": ["Plane-wave PAW DFT, from supercells' stresses, with each method on its own lattice. Against measurements, and as a share of their mean size, HSE06 missed the volumes of 12 dopants in Si, Ge, GaAs and diamond by 20% on average, the pressure shifts of 16 levels in Si, Ge, GaAs and InP by 19%, and the traceless dipoles of 6 defects in Si and diamond by 26%, with every clear sign right. Most of those levels' shifts are largely the band's own. No other host was checked, and so no oxide or nitride."], "members": [{"member": "B on a site of C", "HSE06": 14.0, "DD-r²SCAN": 14.1, "r²SCAN": 14.3}, {"member": "Cl on a site of C", "HSE06": 18.2, "DD-r²SCAN": 18.4, "r²SCAN": 18.8}, {"member": "F on a site of C", "HSE06": 10.9, "DD-r²SCAN": 10.9, "r²SCAN": 11.2}, {"member": "N on a site of C", "note": "In the search this pair lay above its separated parts at every Fermi level, so it isn't bound, and would last only while they can't move.", "HSE06": 7.8, "DD-r²SCAN": 7.9, "r²SCAN": 8.1}], "agreement": {"margin": 0.7, "all methods": {"on_each_member's_sign": {"agree": 4, "disagree": 0}, "on_each_pair's_order": {"agree": 6, "disagree": 0}}, "DD-r²SCAN against HSE06": {"on_each_member's_sign": {"agree": 4, "disagree": 0}, "on_each_pair's_order": {"agree": 6, "disagree": 0}, "mean_difference": 0.1, "mean_absolute_difference_as_percent_of_the_mean_size": 0.8, "mean_absolute_difference_in_changes_between_members_as_percent_of_their_mean_size": 1.7}, "r²SCAN against HSE06": {"on_each_member's_sign": {"agree": 4, "disagree": 0}, "on_each_pair's_order": {"agree": 6, "disagree": 0}, "mean_difference": 0.375, "mean_absolute_difference_as_percent_of_the_mean_size": 2.9, "mean_absolute_difference_in_changes_between_members_as_percent_of_their_mean_size": 2.6}}}]}